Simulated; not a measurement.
{"formula": "Na4PoSe", "space_group": "P4/mmm", "property": "band gap", "method": {"name": "HSE06, without phonons or spin–orbit coupling, but for the values that name the coupling", "program": "dft", "known_error": "We have no test against measurement on compounds of Po or At, and in our tests on 56 of Tl, Pb or Bi, HSE06 without spin–orbit coupling missed the measured gap by 0.5 eV on average, and was usually too wide."}, "notes": ["The change that spin–orbit coupling makes to the gap is from HSE06 made self-consistent with it.", "In our tests on 16 gaps under 4 eV, HSE06 with the coupling was 0.2 eV narrower than measured on average, and it can be 1 eV narrower in an ionic crystal.", "The remaining notes are on the crystal's structure and ground state.", "Nearly all the compounds of Po from which the hull is built are copies of like elements' compounds, so a missing competing phase is likelier than usual."], "values": {"band_gap_eV": 2.12, "gap_type": "indirect", "valence_top_at": "R", "conduction_bottom_at": "Γ", "least_direct_gap_eV": 2.17, "least_direct_gap_at": "Γ", "band_gap_with_spin_orbit_eV": 1.51, "gap_type_with_spin_orbit": "direct, or nearly so", "least_direct_gap_with_spin_orbit_eV": 1.51}, "structure": {"cell": {"a": 4.989, "c": 7.15}, "sites": [["Na", "4i", 0, 0.5, 0.2676], ["Po", "1a", 0, 0, 0], ["Se", "1d", 0.5, 0.5, 0.5]], "relaxed_in": "r²SCAN+rVV10", "starting_structure": "a guess, made by putting other elements into another crystal's structure, with its cell estimated from like compounds, by learned potentials and a fit to DFT's volumes"}, "ground_state": {"method": "r²SCAN+rVV10", "program": "dft", "energy_above_hull_meV_per_atom": 20, "band_gap_eV": 1.84, "band_gap_with_spin_orbit_eV": 1.31, "magnetic_order": "none"}, "run_times": {"this_property": ["HSE06 single point with band energies (6 atoms, 64 k-points, bands at 1 k-point): 25 s on 16 vCPUs (Intel Xeon).", "HSE06 single point (6 atoms, 32 k-points): 8 s on 16 vCPUs (Intel Xeon).", "HSE06+SOC single point (6 atoms, 32 k-points): 63 s on 16 vCPUs (Intel Xeon).", "Together these used 26 vCPU-minutes."]}}